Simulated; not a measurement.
{"series": "Local modes of H_i–H_i(+2) across hosts", "what_changes": "the host", "about": "These values are gathered from the members' own records, and the series may have further members that aren't given here. A pair of members is compared in the methods that have both. The methods disagree on it if two put it in opposite orders, each by more than any stated margin, and it's otherwise too close to tell if one is within that margin. Signs are counted likewise. A percentage is null where the mean size is within the margin. Agreement between methods doesn't show that they're right.", "quantities": [{"quantity": "the harmonic wavenumber of the highest local vibrational mode of the defect's light atoms and their neighbours, in cm⁻¹", "methods_and_checks": ["Plane-wave PAW DFT in VASP, by finite displacements, in cells of 64 to 224 sites. Each method relaxes the defect itself, on one fixed lattice. A mode counts as local only outside the host's phonon bands, so a defect with none may still vibrate faster than one whose mode lies in a gap between them. Another method's value is for the mode that is highest in r²SCAN, though it may not be that method's own highest. It's r²SCAN's value times their ratio, which may be from a smaller cell or fewer k-points. A small v is a vacancy. For modes of H, r²SCAN passed a check against 43 measured lines, mostly stretches, in Si, Ge, III–V and II–VI compounds and oxides. Taking the anharmonic fundamental where one is given, it was 3.3% off on average and 12% at worst, and its changes between defects in one host were 15% off, with the right sign in all 61 that were over 3%. Ten of those stretches have only a harmonic value, which was 5% too high on average. With the same anharmonic shifts, HSE06 was about 4% off (mostly too high), PBEsol 6% (mostly too low) and RPBE 3%."], "members": [{"member": "anatase TiO₂", "note": "In r²SCAN it lies 303% above the host's phonon bands. The light atom with the largest share is H (70%), which is nearest to O at 0.98 Å.", "r²SCAN": 3574.0, "HSE06": 3640.0, "PBEsol": 3413.0, "RPBE": 3508.0}, {"member": "hexagonal La₂O₃", "note": "In r²SCAN it lies 476% above the host's phonon bands. The light atom with the largest share is H (68%), which is nearest to O at 0.99 Å and La at 2.49 Å.", "r²SCAN": 3179.0, "HSE06": 3281.0, "PBEsol": 2924.0, "RPBE": 3095.0}, {"member": "litharge-type SnO", "note": "In r²SCAN it lies 533% above the host's phonon bands. The light atom with the largest share is H (94%), which is nearest to O at 0.98 Å. Its form may be metastable in r²SCAN.", "r²SCAN": 3384.0, "HSE06": 3491.0, "PBEsol": 3231.0, "RPBE": 3334.0}, {"member": "rhombohedral LaAlO₃", "note": "In r²SCAN it lies 348% above the host's phonon bands. The light atom with the largest share is H (50%), which is nearest to O at 0.98 Å and La at 2.42 Å.", "r²SCAN": 3432.0, "HSE06": 3492.0, "PBEsol": 3155.0, "RPBE": 3288.0}, {"member": "rutile TiO₂", "note": "In r²SCAN it lies 321% above the host's phonon bands. The light atom with the largest share is H (94%), which is nearest to O at 0.98 Å and Ti at 2.39 Å.", "r²SCAN": 3512.0, "PBEsol": 3307.0, "RPBE": 3429.0}, {"member": "α-Al₂O₃", "note": "In r²SCAN it lies 271% above the host's phonon bands. The light atom with the largest share is H (93%), which is nearest to O at 0.99 Å.", "r²SCAN": 3257.0, "HSE06": 3342.0, "PBEsol": 3002.0, "RPBE": 3146.0}], "agreement": {"margin": 10.0, "all methods": {"on_each_member's_sign": {"agree": 6, "disagree": 0}, "on_each_pair's_order": {"agree": 14, "disagree": 1}}, "PBEsol against r²SCAN": {"on_each_member's_sign": {"agree": 6, "disagree": 0}, "on_each_pair's_order": {"agree": 14, "disagree": 1}, "mean_difference": -218.0, "mean_absolute_difference_as_percent_of_the_mean_size": 6.4, "mean_absolute_difference_in_changes_between_members_as_percent_of_their_mean_size": 34.1}, "RPBE against r²SCAN": {"on_each_member's_sign": {"agree": 6, "disagree": 0}, "on_each_pair's_order": {"agree": 14, "disagree": 1}, "mean_difference": -89.7, "mean_absolute_difference_as_percent_of_the_mean_size": 2.6, "mean_absolute_difference_in_changes_between_members_as_percent_of_their_mean_size": 21.7}, "HSE06 against r²SCAN": {"on_each_member's_sign": {"agree": 5, "disagree": 0}, "on_each_pair's_order": {"agree": 9, "disagree": 0, "too_close_to_tell": 1}, "mean_difference": 84.0, "mean_absolute_difference_as_percent_of_the_mean_size": 2.5, "mean_absolute_difference_in_changes_between_members_as_percent_of_their_mean_size": 13.5}}}]}